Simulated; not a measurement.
{"formula": "PbAc3Ga5O14", "space_group": "P321", "property": "phonon spectrum", "method": {"name": "harmonic phonons by finite displacements in r²SCAN", "program": "The DFT code for the forces and phonopy 4.13 for the interpolation, with our own scripts for the force constants and sums", "known_error": "In our tests of r²SCAN on insulators without moments, the highest optical frequency at Γ, without any longitudinal shift, was typically 1.3% from the measured one (91 crystals) and the entropy at 298 K 1.2% (62), with nine in ten within about 6 and 4%, but one soft polar mode was 30% too low."}, "notes": ["The force constants are from frozen waves at 4 distinct wavevectors, on a superlattice that is at least 10 Å across.", "The LO–TO splitting is from Born charges and ε∞ found by perturbation theory with r²SCAN.", "The sums over the modes are given whether or not the crystal survives to each temperature, and leave out anharmonicity and thermal expansion.", "An instability between the calculated wavevectors could be missed, as could a weak one to a uniform strain.", "The Debye temperature is that of a Debye spectrum with the same mean frequency, and can lie far from the usual one, which rests on the sound waves.", "The dispersion's lines are in the reciprocal axes of the conventional cell, and run from Γ up to the wave that doubles the primitive cell. A point with * is interpolated, which is least sure for the lowest branches, and can make a real mode imaginary. At ζ = 0 the longitudinal modes have their shift for that direction.", "The vibrations are calculated without spin–orbit coupling, which can shift them with such heavy atoms.", "The remaining notes are on the crystal's structure and ground state.", "The gap in r²SCAN is typically 20 to 30% too narrow, by our tests."], "values": {"has_imaginary_modes": false, "highest_frequency_cm-1": 747, "optical_frequencies_at_gamma_cm-1": [30, 73, 73, 80, 80, 89, 89, 90, 90, 101, 101, 122, 138, 138, 156, 165, 166, 166, 172, 172, 189, 190, 219, 219, 228, 228, 235, 241, 241, 244, 268, 272, 272, 294, 294, 299, 299, 317, 333, 333, 399, 399, 440, 440, 450, 478, 478, 489, 493, 512, 512, 515, 584, 584, 614, 632, 632, 644, 645, 664, 670, 670, 708, 708, 731, 747], "frequencies_at_zone_boundary_cm-1": {"M": [45, 46, 48, 59, 59, 65, 66, 79, 87, 93, 102, 103, 109, 116, 119, 129, 141, 145, 156, 164, 170, 173, 180, 182, 210, 210, 221, 224, 230, 231, 240, 246, 259, 262, 271, 275, 284, 293, 301, 307, 325, 346, 378, 397, 402, 447, 448, 462, 479, 489, 491, 491, 509, 512, 520, 587, 602, 614, 638, 645, 649, 650, 667, 672, 686, 699, 722, 739, 741], "L": [51, 58, 66, 75, 75, 77, 79, 80, 86, 94, 100, 104, 113, 116, 121, 122, 144, 147, 153, 157, 165, 176, 183, 188, 195, 199, 208, 216, 218, 230, 230, 242, 255, 267, 268, 285, 294, 303, 305, 311, 320, 328, 345, 395, 400, 434, 440, 452, 477, 479, 484, 488, 508, 531, 542, 590, 600, 606, 632, 638, 646, 657, 662, 690, 700, 708, 712, 736, 736], "A": [61, 61, 67, 67, 71, 71, 80, 82, 94, 98, 99, 99, 107, 107, 113, 113, 140, 148, 148, 164, 164, 173, 176, 189, 202, 212, 212, 223, 223, 225, 237, 237, 240, 241, 284, 284, 292, 292, 311, 311, 330, 330, 330, 402, 402, 447, 447, 452, 478, 478, 479, 497, 497, 506, 552, 594, 594, 618, 632, 632, 654, 654, 660, 675, 709, 710, 710, 740, 740]}, "dispersion_cm-1": {"(ζ, 0, 0)": {"ζ = 0": [0, 0, 0, 30, 73, 73, 80, 83, 89, 89, 90, 94, 101, 114, 122, 138, 139, 156, 165, 166, 167, 172, 183, 189, 190, 219, 221, 228, 235, 241, 241, 244, 254, 268, 272, 273, 294, 297, 299, 311, 317, 333, 370, 399, 413, 440, 450, 455, 478, 489, 493, 495, 512, 515, 515, 584, 606, 614, 631, 644, 645, 664, 668, 670, 679, 708, 719, 731, 747], "ζ = 1/4*": [26, 27, 35, 50, 66, 68, 75, 80, 84, 90, 97, 99, 110, 117, 121, 135, 139, 154, 156, 166, 169, 174, 177, 185, 200, 217, 223, 228, 230, 233, 242, 246, 257, 263, 271, 277, 291, 293, 300, 307, 323, 340, 374, 397, 408, 443, 449, 458, 479, 489, 492, 493, 510, 512, 519, 585, 604, 614, 635, 644, 646, 657, 668, 671, 683, 704, 721, 734, 745], "ζ = 1/2": [45, 46, 48, 59, 59, 65, 66, 79, 87, 93, 102, 103, 109, 116, 119, 129, 141, 145, 156, 164, 170, 173, 180, 182, 210, 210, 221, 224, 230, 231, 240, 246, 259, 262, 271, 275, 284, 293, 301, 307, 325, 346, 378, 397, 402, 447, 448, 462, 479, 489, 491, 491, 509, 512, 520, 587, 602, 614, 638, 645, 649, 650, 667, 672, 686, 699, 722, 739, 741]}, "(ζ, ζ, 0)": {"ζ = 0": [0, 0, 0, 30, 73, 73, 80, 83, 89, 89, 90, 94, 101, 114, 122, 138, 139, 156, 165, 166, 167, 172, 183, 189, 190, 219, 221, 228, 235, 241, 241, 244, 254, 268, 272, 273, 294, 297, 299, 311, 317, 333, 370, 399, 413, 440, 450, 455, 478, 489, 493, 495, 512, 515, 515, 584, 606, 614, 631, 644, 645, 664, 668, 670, 679, 708, 719, 731, 747], "ζ = 1/3*": [37, 37, 54, 61, 61, 62, 76, 85, 85, 101, 101, 108, 109, 115, 115, 122, 142, 142, 152, 169, 169, 175, 179, 179, 211, 211, 225, 225, 227, 237, 240, 240, 262, 262, 262, 270, 289, 289, 308, 311, 334, 334, 387, 395, 395, 448, 456, 456, 479, 489, 490, 490, 511, 511, 521, 594, 594, 612, 643, 647, 648, 648, 669, 669, 692, 692, 724, 740, 740], "ζ = 1/2": [45, 46, 48, 59, 59, 65, 66, 79, 87, 93, 102, 103, 109, 116, 119, 129, 141, 145, 156, 164, 170, 173, 180, 182, 210, 210, 221, 224, 230, 231, 240, 246, 259, 262, 271, 275, 284, 293, 301, 307, 325, 346, 378, 397, 402, 447, 448, 462, 479, 489, 491, 491, 509, 512, 520, 587, 602, 614, 638, 645, 649, 650, 667, 672, 686, 699, 722, 739, 741]}, "(0, 0, ζ)": {"ζ = 0": [0, 0, 0, 65, 73, 73, 80, 80, 89, 90, 90, 91, 101, 101, 123, 138, 138, 165, 166, 166, 170, 172, 172, 189, 200, 219, 219, 228, 228, 235, 241, 241, 246, 272, 272, 283, 294, 294, 299, 299, 317, 333, 333, 399, 399, 440, 440, 454, 478, 478, 493, 512, 512, 515, 543, 584, 584, 631, 631, 633, 644, 664, 670, 670, 708, 708, 715, 737, 747], "ζ = 1/4*": [38, 39, 66, 71, 74, 74, 78, 80, 87, 96, 97, 97, 98, 100, 115, 131, 133, 148, 158, 162, 168, 172, 173, 191, 203, 215, 219, 225, 229, 229, 241, 241, 244, 262, 275, 282, 290, 292, 301, 312, 326, 327, 332, 395, 412, 426, 451, 459, 478, 480, 488, 495, 501, 515, 549, 581, 606, 622, 623, 634, 651, 653, 670, 672, 708, 711, 712, 738, 744], "ζ = 1/2": [61, 61, 67, 67, 71, 71, 80, 82, 94, 98, 99, 99, 107, 107, 113, 113, 140, 148, 148, 164, 164, 173, 176, 189, 202, 212, 212, 223, 223, 225, 237, 237, 240, 241, 284, 284, 292, 292, 311, 311, 330, 330, 330, 402, 402, 447, 447, 452, 478, 478, 479, 497, 497, 506, 552, 594, 594, 618, 632, 632, 654, 654, 660, 675, 709, 710, 710, 740, 740]}}, "density_of_states": {"bin_width_cm-1": 40, "percent_of_modes": [1, 10, 11, 7, 8, 10, 6, 7, 3, 2, 2, 6, 5, 2, 2, 4, 6, 5, 3]}, "mean_frequency_cm-1": 329, "mean_frequency_by_element_cm-1": {"Pb": 142, "Ga": 249, "Ac": 96, "O": 421}, "debye_temperature_of_the_mean_frequency_K": 631, "widest_gap_cm-1": 28, "branch_groups": [{"branches": 45, "range_cm-1": [0, 418], "kinetic_energy_percent": {"O": 46, "Ga": 28, "Ac": 20}}, {"branches": 3, "range_cm-1": [426, 462], "kinetic_energy_percent": {"O": 85, "Ga": 12}}, {"branches": 7, "range_cm-1": [472, 552], "kinetic_energy_percent": {"O": 89, "Ga": 11}}, {"branches": 12, "range_cm-1": [580, 724], "kinetic_energy_percent": {"O": 90}}, {"branches": 2, "range_cm-1": [731, 747], "kinetic_energy_percent": {"O": 96}}], "zero_point_energy_meV_per_atom": 61.2, "vibrational_free_energy_meV_per_atom": {"50 K": 61, "100 K": 58, "200 K": 46, "298 K": 26, "600 K": -72, "1000 K": -258}, "vibrational_entropy_J_per_K_mol_atoms": {"50 K": 2.4, "100 K": 7.2, "200 K": 16.0, "298 K": 23.2, "600 K": 38.3, "1000 K": 50.5}, "isochoric_heat_capacity_J_per_K_mol_atoms": {"50 K": 4.5, "100 K": 9.6, "200 K": 16.1, "298 K": 19.6, "600 K": 23.3, "1000 K": 24.3}, "isochoric_specific_heat_at_298_K_J_per_g_K": 0.308, "mean_on_site_force_constant_N_per_m": {"Pb": 376, "Ga": 364, "Ac": 164, "O": 204}, "rms_displacement_along_one_axis_at_298_K_Å": {"Pb": 0.073, "Ga": 0.078, "Ac": 0.079, "O": 0.104}, "rms_displacement_along_one_axis_at_0_K_Å": {"Pb": 0.029, "Ga": 0.038, "Ac": 0.031, "O": 0.06}, "rms_displacement_by_axis_at_298_K_Å": {"Pb": {"c": 0.065, "perpendicular to c": 0.076}, "Ga": {"c": 0.071, "perpendicular to c": 0.081}, "Ac": {"c": 0.079, "perpendicular to c": 0.079}, "O": {"c": 0.096, "perpendicular to c": 0.107}}}, "structure": {"cell": {"a": 8.468, "c": 5.27}, "sites": [["Pb", "1a", 0, 0, 0], ["Ga", "2d", "1/3", "2/3", 0.4742], ["Ga", "3f", 0.7513, 0, 0.5], ["Ac", "3e", 0.4309, 0, 0], ["O", "2d", "1/3", "2/3", 0.8173], ["O", "6g", 0.0922, 0.2341, 0.7528], ["O", "6g", 0.1531, 0.6938, 0.3146]], "relaxed_in": "r²SCAN", "starting_structure": "a guess, made by putting other elements into another crystal's structure, and relaxing or resizing it with learned potentials"}, "ground_state": {"method": "r²SCAN", "program": "dft", "energy_above_hull_meV_per_atom": 0, "magnetic_order": "none"}, "notes_on_the_results": {"notes": ["The optical frequencies at Γ are without the shift of the longitudinal modes, which takes none above the highest.", "The zone's boundary is listed only where a wave doubles the cell. The softest mode there has 51% of its kinetic energy on Ac, 21% on Pb, 16% on Ga and 12% on O."]}, "run_times": {"this_property": ["r²SCAN single point (23 atoms, 72 k-points): 77 s on 4 vCPUs (Intel Xeon).", "r²SCAN single point, 110 runs: from 38 s (23 atoms, 72 k-points) to 5.2 min (46 atoms, 36 k-points) on 16 vCPUs (Intel Xeon), summing to 3.1 h.", "r²SCAN DFPT permittivity and Born charges with their ground state (23 atoms, 36 k-points, 6×6×6 k-mesh for the field's response in a reduced basis): 14 min on 16 vCPUs (Intel Xeon).", "phonopy, phonon spectrum and thermal properties from given force constants (23 atoms): 7 s on 4 vCPUs (AMD EPYC).", "phonopy, phonon density of states from given force constants (23 atoms): 3 s on 4 vCPUs (AMD EPYC).", "phonopy, phonon dispersion from given force constants (23 atoms): 1 s on 4 vCPUs (AMD EPYC).", "Together these used 53 vCPU-hours."]}}